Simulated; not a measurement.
{"series": "Adsorption of H2 on NHx-ended nitrides", "what_changes": "the nitride", "about": "These values are gathered from the members' own records, and the series may have further members that aren't given here. A pair of members is compared in the methods that have both. The methods disagree on it if two put it in opposite orders, each by more than any stated margin, and it's otherwise too close to tell if one is within that margin. Signs are counted likewise. A percentage is null where the mean size is within the margin. Agreement between methods doesn't show that they're right.", "quantities": [{"quantity": "adsorption energy, in eV", "methods_and_checks": ["Plane-wave PAW DFT, with one adsorbate in a periodic slab's cell. A learned potential proposed the poses, r²SCAN+rVV10 relaxed the best, and the other functionals took its lowest structure, which they relaxed again on metals and left as it was elsewhere, so another form may be lower in them. Each value is for the lowest structure found in which the adsorbate stays whole, counted from the clean slab and the free adsorbate, and is negative for binding. A member that reacted in every start, or in effect in its lowest structure, is missing. Reactions weren't searched for and no barrier was calculated, so a member with no remark on a lower product may be only metastable too. Members can also differ in their cell, as each one's coverage shows, and unlike surfaces in their slab's thickness and in how fully they're ended."], "members": [{"member": "AlN(0001), with NH₂ on three in four of the top Al atoms and NH₃ on the rest", "note": "1.0 per nm²; no bond to the surface; its class is unchecked against measurements", "r²SCAN+rVV10": -0.06, "rev-vdW-DF2": -0.05, "RPBE-D3": -0.08, "HSE06-D3": -0.07, "ωB97M-V": -0.06}, {"member": "β-Si₃N₄(0001) with 6.0 NH₂ and 6.0 NH per nm²", "note": "0.7 per nm²; no bond to the surface; its class is unchecked against measurements", "r²SCAN+rVV10": -0.06, "rev-vdW-DF2": -0.07, "RPBE-D3": -0.08, "HSE06-D3": -0.08, "ωB97M-V": -0.07}, {"member": "TiN(111), with a full layer of NH in the places of the next N", "note": "1.1 per nm²; no bond to the surface; its class is unchecked against measurements", "r²SCAN+rVV10": -0.06, "rev-vdW-DF2": -0.06, "vdW-DF2": -0.07}, {"member": "GaN(0001), with NH₂ on three in four of the top Ga atoms and NH₃ on the rest", "note": "1.0 per nm²; no bond to the surface; its class is unchecked against measurements", "r²SCAN+rVV10": -0.05, "rev-vdW-DF2": -0.05, "RPBE-D3": -0.07, "HSE06-D3": -0.07, "ωB97M-V": -0.06}, {"member": "θ-TaN(0001), with a full layer of NH in the places of the next N", "note": "1.1 per nm²; no bond to the surface; its class is unchecked against measurements", "r²SCAN+rVV10": -0.06, "rev-vdW-DF2": -0.06, "vdW-DF2": -0.07}], "agreement": {"margin": 0.05, "all methods": {"on_each_member's_sign": {"agree": 3, "disagree": 0, "too_close_to_tell": 2}, "on_each_pair's_order": {"agree": 0, "disagree": 0, "too_close_to_tell": 10}}, "rev-vdW-DF2 against r²SCAN+rVV10": {"on_each_member's_sign": {"agree": 3, "disagree": 0, "too_close_to_tell": 2}, "on_each_pair's_order": {"agree": 0, "disagree": 0, "too_close_to_tell": 10}, "mean_difference": 0.0, "mean_absolute_difference_as_percent_of_the_mean_size": 6.9, "mean_absolute_difference_in_changes_between_members_as_percent_of_their_mean_size": null}, "RPBE-D3 against r²SCAN+rVV10": {"on_each_member's_sign": {"agree": 2, "disagree": 0, "too_close_to_tell": 1}, "on_each_pair's_order": {"agree": 0, "disagree": 0, "too_close_to_tell": 3}, "mean_difference": -0.02, "mean_absolute_difference_as_percent_of_the_mean_size": 35.3, "mean_absolute_difference_in_changes_between_members_as_percent_of_their_mean_size": null}, "HSE06-D3 against r²SCAN+rVV10": {"on_each_member's_sign": {"agree": 2, "disagree": 0, "too_close_to_tell": 1}, "on_each_pair's_order": {"agree": 0, "disagree": 0, "too_close_to_tell": 3}, "mean_difference": -0.0167, "mean_absolute_difference_as_percent_of_the_mean_size": 29.4, "mean_absolute_difference_in_changes_between_members_as_percent_of_their_mean_size": null}, "ωB97M-V against r²SCAN+rVV10": {"on_each_member's_sign": {"agree": 2, "disagree": 0, "too_close_to_tell": 1}, "on_each_pair's_order": {"agree": 0, "disagree": 0, "too_close_to_tell": 3}, "mean_difference": -0.00667, "mean_absolute_difference_as_percent_of_the_mean_size": 11.8, "mean_absolute_difference_in_changes_between_members_as_percent_of_their_mean_size": null}, "vdW-DF2 against r²SCAN+rVV10": {"on_each_member's_sign": {"agree": 2, "disagree": 0}, "on_each_pair's_order": {"agree": 0, "disagree": 0, "too_close_to_tell": 1}, "mean_difference": -0.01, "mean_absolute_difference_as_percent_of_the_mean_size": 16.7, "mean_absolute_difference_in_changes_between_members_as_percent_of_their_mean_size": null}}}]}